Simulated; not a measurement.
{"reaction": "ScCl3 + PH3 → Sc(PH2)Cl2 + HCl", "what": "Protolysis in the gas: the PH2 of PH3 takes the place of Cl on Sc, and that leaves with its H.", "about": "One reaction of two uncharged molecules in the gas. The first is a precursor for atomic layer or chemical vapour deposition, a fragment of one or the product of its earlier exchanges, and the other a co-reactant, etchant, by-product or radical that it may meet. Such reactions run where doses overlap, and are only analogues of those on a surface. The reaction was listed by rule, so the same pair may react faster in another way, and its molecules may never have been made. Each is taken as a monomer, though some, such as BH3 and many of Al's, dimerise. Formulas show which atoms are joined, and no multiple bonds.", "method": {"program": "PySCF 2.15.1, in Gaussian basis sets with density fitting. Elements beyond Kr have scalar-relativistic core potentials, and lighter ones no relativity.", "search": "The learned potential OrbMol-v2 searched each molecule's shapes, conformers and spins. It sought the path from random guesses with the bonds half made, and by drawing the free molecules together, and followed each saddle down on both sides. Isomers of one complex are taken to interconvert freely.", "structures": "The lowest few forms of each molecule and the lowest path's saddles were relaxed in ωB97X-D3(BJ), in def2-TZVP with def2-SVP on C and H. So were that path's intermediates, and the reactants' complex and the deepest one where the potential binds them by over 34 kJ/mol, in one whole spin. That functional also gave the harmonic vibrations (by finite differences), the dipoles, the Mayer bond orders and the Hirshfeld charges, whose free atoms are spherical, spin-restricted Hartree–Fock ones.", "energies": "Single points on those structures in def2-TZVPD, with no counterpoise correction. ωB97M-V is the main method, and each molecule has the spin that is lowest in it. Open shells are unrestricted, and so is a singlet saddle, pair's complex or molecule with a partly filled d shell, where ωB97X-D3(BJ) finds that lower. Those states were tested for stability only in that functional, from which the others start. The d⁰ molecules of Cr, Ru and Os were tested too, unless a doubt says otherwise, but are taken as open shells only where all four functionals prefer that by 8 kJ/mol or more, since exact exchange favours it. Other singlet molecules are restricted and untested. r²SCAN has no exact exchange, and usually puts barriers too low. Spin–orbit coupling is left out, but for the levels of free O, OH and halogen atoms, which are from separate first-order PBE0 runs in our DFT code.", "CCSD(T)": "On restricted Hartree–Fock orbitals with a frozen core, in def2-TZVPP, plus MP2's change on going to def2-QZVPP. It isn't extrapolated to a complete basis. Transition metals' outer s and p shells, and the d shells of Ga to Br and In to I, are correlated in these valence bases with no counterpoise correction, which overbinds their saddles and complexes (by up to 26 kJ/mol, or 39%, in a few tests in MP2).", "thermal_terms": "Ideal gases at 1 bar, of rigid rotors with unscaled harmonic vibrations, each in one conformer. The entropy of modes under about 100 cm⁻¹ is damped by Grimme's formula. All the methods share these terms.", "rates": "Transition-state theory from the free reactants over each saddle, with Eckart's tunnelling. That is in series with their meeting, as hard spheres 5 Å across, and with the products' parting, by detailed balance with such a meeting (or for a single product, with its falling apart at kT/h). They're forward rates, in the limit of high pressure, with any complex in a steady state. An error of 10 kJ/mol changes one eightfold at 300 °C. The shared entropies' error can be tenfold too, and isn't in the spread."}, "known_errors": ["Against measurements on small molecules, ωB97M-V missed three of our five marks. Its reaction enthalpies are off by 7 kJ/mol on average (8%) in 27 cases with no transition metal, which passed, and by 20 (24%) in 14 with one, which missed. Its 16 rates of abstraction are off threefold on average, which passed. Its 12 other rates are off twentyfold, and their changes between like cases by 106%, which missed. The worst are its only two of transition metals: Ti(NMe2)4 with NH3 is ten million times too slow, for no known reason, and Fe(CO)4 with H2, which changes spin, 20,000 times too fast. Its 20 activation energies are off by 7 kJ/mol (42%), which missed. In that order CCSD(T), which lacks that Ti case, is off by 6%, 16%, elevenfold, eightfold and 21%. Four more cases have no calculated rate. Nearly all the rates are of silanes and germanes, and none is of Mo, W, Ru, Rh or Ir, nor of an exchange between centres, a silylation, an addition to an oxo or a transfer of O.", "In 47 random cases with a rate, most of them small, a separate search from other random starts gave one over ten times higher in 1 (2%), by 300,000 times, and over ten times lower in 2.", "DFT refines only the potential's lowest saddle for a stage, unless that fails. "], "molecules": {"ScCl3": {"spin": "singlet", "reacting_bonds": ["Sc–Cl 2.27 Å, order 1.09"], "charges_e": ["Sc +0.70"], "dipole_D": 0.01, "symmetry_number": 6}, "PH3": {"spin": "singlet", "reacting_bonds": ["H–P 1.42 Å, order 0.98"], "dipole_D": 0.72, "symmetry_number": 3}, "Sc(PH2)Cl2": {"spin": "singlet", "reacting_bonds": ["Sc–P 2.50 Å, order 1.06"], "charges_e": ["Sc +0.65"], "dipole_D": 0.61, "symmetry_number": 1}, "HCl": {"spin": "singlet", "reacting_bonds": ["H–Cl 1.28 Å, order 0.99"], "dipole_D": 1.26, "symmetry_number": 1}}, "reaction_enthalpy_at_298_K_kJ_mol": {"ωB97M-V": 156.7, "PW6B95-D3(BJ)": 156.1, "PBE0-D3(BJ)": 150.5, "r²SCAN-D4": 156.9, "CCSD(T)": 157.2, "range": "6.7 kJ/mol, 4% of their mean size", "signs": "agree"}, "of_which_zero_point_kJ_mol": -7.2, "reaction_entropy_at_298_K_J_mol_K": 20.8, "ωB97M-V_reaction_free_energy_at_1_bar_kJ_mol": {"100 °C": 149.1, "200 °C": 147.0, "300 °C": 144.7, "400 °C": 142.3}, "paths": [{"whole_spin": "singlet", "tries": 64, "path": "The lowest found. A lower one may exist.", "stages": [{"no_barrier": "On the potential the free products can fall together into the reactants' complex with no barrier. ωB97X-D3(BJ) single points at 19 places on that approach, from +1 to -277 kJ/mol over those molecules in their lowest spins, show none over 4 kJ/mol, though one between two of them wouldn't show, and that functional and basis tend to bind more than ωB97M-V does."}], "lowest_complexes_found": [{"what": "the reactants' complex", "enthalpy_over_the_free_reactants_at_298_K_kJ_mol": {"ωB97M-V": -85.3, "PW6B95-D3(BJ)": -86.7, "PBE0-D3(BJ)": -92.5, "r²SCAN-D4": -89.1, "range": "7.2 kJ/mol, 8% of their mean size", "signs": "agree"}, "entropy_at_298_K_J_mol_K": -135.0, "parting": ["Sc–Cl 2.29 Å, order 1.03", "H–P 1.41 Å, order 0.96"], "forming": ["Sc–P 2.68 Å, order 0.49", "H–Cl 4.03 Å, order 0.00"], "charge_on_the_first_reactants_atoms_e": -0.32}]}], "rates": {"no_saddle": "The methods enter only by the reaction's free energy, so their agreement says nothing of the rate's error.", "°C": [100, 200, 300, 400], "log10_rate_constant_cm3_per_molecule_and_s": {"ωB97M-V": [-30.3, -25.6, -22.5, -20.3], "PW6B95-D3(BJ)": [-30.2, -25.5, -22.4, -20.3], "PBE0-D3(BJ)": [-29.4, -24.9, -21.9, -19.8], "r²SCAN-D4": [-30.3, -25.6, -22.5, -20.3], "CCSD(T)": [-30.3, -25.6, -22.5, -20.4], "range": [0.9, 0.7, 0.6, 0.6]}, "ωB97M-V_log10_chance_per_collision": [-20.9, -16.2, -13.2, -11.1], "ωB97M-V_limited_at_300_°C_by": "the products' parting, so this is only a ceiling, and the need to line up can make the real rate far lower"}, "run_times": ["search over shapes, conformers and spins, with the learned potential OrbMol-v2, 4 runs (2 to 6 atoms): 10 to 17 s each on 4 vCPUs (AMD EPYC, Intel Xeon).", "ωB97X-D3(BJ) relaxations and vibrations, and single points in four functionals, in PySCF, 2 runs (4 to 6 atoms): 77 to 131 s each on 8 vCPUs (AMD EPYC, Intel Xeon).", "ωB97X-D3(BJ) relaxations and vibrations, and single points in four functionals, in PySCF, 2 runs (2 to 4 atoms): 8 to 21 s each on 4 vCPUs (AMD EPYC).", "search for a reaction's path, with the learned potential OrbMol-v2 (8 atoms): 108 s on 16 vCPUs (AMD EPYC).", "ωB97X-D3(BJ) single points along a path, in PySCF (8 atoms): 175 s on 8 vCPUs (Intel Xeon).", "ωB97X-D3(BJ) relaxation of a complex, its vibrations, and single points in four functionals, in PySCF (8 atoms): 333 s on 8 vCPUs (AMD EPYC).", "CCSD(T) in a triple-zeta basis, and MP2 in that and a quadruple-zeta one, in PySCF, 2 runs (4 to 6 atoms): 182 to 246 s each on 8 vCPUs (AMD EPYC).", "CCSD(T) in a triple-zeta basis, and MP2 in that and a quadruple-zeta one, in PySCF, 2 runs (2 to 4 atoms): 4 to 7 s each on 4 vCPUs (AMD EPYC)."]}